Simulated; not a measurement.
{"formula": "Fe2Bi3", "space_group": "R-3c", "property": "magnetic ground state among collinear orders", "method": {"name": "r²SCAN", "program": "dft", "known_error": "On metals of V to Ni other than oxides and halides in our tests, it told rightly whether a magnet has a net moment or is an antiferromagnet in 82 of 96, made strong magnets' net moments 14% too large on average, and gave moments to 13 of 22 that have no magnetic order. Its competing phases and elements may have used any of our builds. Put on one zero, their energies agreed within 0.13 meV per atom in nine of ten, but about one magnetic run in fifty ended in another state."}, "notes": ["The moments are spins alone, and a site's is that within a sphere whose radius is about 0.4 of its atom's shortest bond.", "The values with spin–orbit coupling rest on a further run, with no atom moved and the spins started along c. All the others leave it out.", "Plain r²SCAN's moments in the antiferromagnetic metals that we tested were about right where the measured ones are large, but 1 to 2 μB too high where those are about 2 μB or less. Plain r²SCAN also gives moments, small or large, to many metals that have no magnetic order."], "caution": "Some of these results are doubtful; see the notes after them.", "structure": {"cell": {"a": 7.046, "c": 16.691}, "sites": [["Fe", "12c", 0, 0, 0.1756], ["Bi", "18e", 0.353, 0, 0.25]], "relaxed_in": "r²SCAN", "starting_structure": "a guess, made by putting other elements into a known structure and scaling its cell"}, "values": {"magnetic_order": "antiferromagnetic", "kind_of_order_is_decided_in_this_method": true, "net_moment_μB_per_formula_unit": 0.0, "site_moments_μB": {"Fe": [2.81, -2.81]}, "with_spin_orbit": {"sizes_of_spin_moments_μB": {"Fe": 2.85}}, "without_it_on_the_same_k_points": {"sizes_of_spin_moments_μB": {"Fe": 2.81}}, "list_of_orders": [{"order": "the ground state's order (spins opposed in none of the Fe–Fe pairs at 2.52 Å and all at 4.07 Å)", "energy_meV_per_magnetic_atom": -16.6}, {"order": "parallel spins", "energy_meV_per_magnetic_atom": 0}, {"order": "spins opposed in none of the Fe–Fe pairs at 2.52 Å and half at 4.07 Å", "energy_meV_per_magnetic_atom": 39}, {"order": "spins opposed in none of the Fe–Fe pairs at 2.52 Å and 2/3 at 4.07 Å", "energy_meV_per_magnetic_atom": 54}, {"order": "spins opposed in all of the Fe–Fe pairs at 2.52 Å and 1/3 at 4.07 Å", "energy_meV_per_magnetic_atom": 155}]}, "ground_state": {"method": "r²SCAN", "program": "dft", "energy_above_hull_meV_per_atom": 324}, "notes_on_the_results": {"notes": ["By their coarse meshes of k-points, the list's energies can be several meV off.", "Spins are parallel out to 2.48 Å, and opposed in all of the Fe–Fe pairs at 4.08 Å and in all at 4.93 Å.", "This is the lowest state found from 12 collinear starts. The list's distances and energies, per Fe, are from rougher runs with fewer k-points, on the structure relaxed from parallel spins. With the two compared states relaxed and with the full k-points, this state lies 18.1 meV per Fe below parallel spins. The list leaves out further states, from +85 up."]}}